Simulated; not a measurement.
{"formula": "Y2PdGa7", "space_group": "P4mm", "property": "plasma frequency and Fermi velocity", "method": {"name": "r²SCAN", "program": "The DFT code and BoltzTraP2 26.3.1", "known_error": "In our tests on 28 metals, its plasma frequencies missed the measured ones by 13% in the median and were mostly too high, most of all in the magnets Fe and FeSn, at 1.7 and 2.6 times the measured."}, "notes": ["BoltzTraP2 interpolated the bands from 1768 irreducible k-points. The sums over the Fermi surface are at 300 K, without spin–orbit coupling. The plasma frequency is Drude's, unscreened. All electrons are taken to have one mean free path λ, which isn't calculated. Correlations that make electrons heavier are left out."], "values": {"plasma_frequency_eV": 3.24, "rms_fermi_velocity_1e5_m_per_s": 5.72, "resistivity_times_mean_free_path_1e-16_ohm_m2": 29.7, "lowest_plasma_frequency_eV": 1.97, "highest_plasma_frequency_eV": 3.72, "resistivity_times_mean_free_path_along_best_axis_1e-16_ohm_m2": 23.5, "resistivity_times_mean_free_path_along_worst_axis_1e-16_ohm_m2": 63.6}, "structure": {"cell": {"a": 4.183, "c": 10.752}, "sites": [["Y", "1a", 0, 0, 0], ["Y", "1b", 0.5, 0.5, 0.491], ["Pd", "1a", 0, 0, 0.3633], ["Ga", "1a", 0, 0, 0.5874], ["Ga", "1b", 0.5, 0.5, 0.0938], ["Ga", "1b", 0.5, 0.5, 0.8704], ["Ga", "2c", 0.5, 0, 0.239], ["Ga", "2c", 0.5, 0, 0.734]], "relaxed_in": "r²SCAN", "starting_structure": "a guess, made by putting other elements into another crystal's structure, and relaxing or resizing it with learned potentials"}, "ground_state": {"method": "r²SCAN", "program": "dft", "energy_above_hull_meV_per_atom": 43, "magnetic_order": "none"}, "notes_on_the_results": {"notes": ["The plasma frequency is 3.72 eV in the ab plane and 1.97 along c, with a root mean square of 3.24. On their own k-mesh, these sums have 0.23 states per eV and atom at the Fermi level.", "The resistivity times λ is 23.5 × 10⁻¹⁶ Ω m² in the ab plane and 63.6 along c, with a harmonic mean of 29.7."]}, "run_times": {"this_property": ["r²SCAN single point with band energies (10 atoms, 256 k-points, bands at 50 k-points): 18 s on 4 vCPUs (Intel Xeon).", "r²SCAN single point with band energies, 8 runs (10 atoms, 256 k-points): from 14 s (bands at 126 k-points) to 1.8 min (bands at 1,768 k-points) on 16 vCPUs, summing to 5.2 min.", "BoltzTraP2, band interpolation and Boltzmann transport, 5 runs (10 atoms, 5 bands): from 4 s (50 irreducible k-points) to 23 s (1,768 irreducible k-points) on 4 vCPUs (AMD EPYC), summing to 42 s.", "Together these used 87 vCPU-minutes."]}}